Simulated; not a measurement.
{"property": "how strain changes a point defect's energies", "host": "4H-SiC", "formula": "SiC", "defect": "Mg on a site of Si paired with Ti on a site of Si", "symbol": "Mg_Si–Ti_Si", "method": "Plane-wave PAW DFT, in a supercell of 400 sites with one k-point at Γ, Gaussian smearing of 0.01 eV and no symmetry, at 0 K and without vibrations, dispersion or spin–orbit coupling. Each charge starts from its own lowest site, structure and spin, which a search of many sites, rebonded shapes and random moves had found in r²SCAN and HSE06, without strain and with an older build. HSE06 relaxed the atoms to 0.005 eV/Å without strain, and to 0.01 at each strain of the series. DD-r²SCAN and r²SCAN each moved the atoms again, without strain. Each method has its own lattice and elastic constants, and its cutoff's middle is 390 eV in HSE06, 450 eV in DD-r²SCAN and 450 eV in r²SCAN. DD-r²SCAN is a dielectric-dependent global hybrid on r²SCAN, whose 15.1% of exact exchange is the inverse of r²SCAN's optical permittivity. G₀W₀ gives only the slope of the host's gap, on r²SCAN's orbitals and lattice and among 6×6×2 k-points. Each relaxed cell was searched for lower electronic states, with an open shell's net spin held. A strained one starts from the unstrained structure and magnetic order, so another form may come lower under strain. Dipoles come from the stress less the perfect supercell's, averaged over the defect's own symmetry. Charged formation energies have Kumagai and Oba's correction, with r²SCAN's static permittivity and its slope in the strain. Their dipoles take the band edge's own slope, in place of the program's estimated offset.", "known_error": "Against measurements, and as a share of their mean size, HSE06 missed the volumes of 12 dopants in Si, Ge, GaAs and diamond by 20% on average, the pressure shifts of 16 levels in Si, Ge, GaAs and InP by 19%, and the traceless dipoles of 6 defects in Si and diamond by 26%, with every clear sign right. Most of those levels' shifts are largely the band's own. No other host was checked, and so no oxide or nitride.", "definitions": "Strain and stress are positive in tension. The conventional cell's a lies along x and its b in the plane of x and y, and tensors are listed as xx, yy, zz, yz, xz and xy. The elastic dipole is minus the formation energy's slope in the strain, with the atoms' chemical potentials fixed. The relaxation volume is that energy's slope in the pressure, where 1 Å³ is 6.24 meV/GPa. It's the crystal's change of volume at a fixed number of sites. An atom's listed neighbours are only its nearest, and may leave out bonds that are over about a tenth longer. A charged defect's values depend on where its electrons go, and have the Fermi level tied to the valence band's top unless they name the conduction band. Where a strain splits either edge, dipoles and slopes take its mean, while the series takes the highest valence state and the lowest conduction one. Under biaxial strain the crystal is a film on the named plane with a free face, and under uniaxial stress a bar along the named direction with free sides, both by linear elasticity. Slopes are for the printed orientation under each equivalent plane or direction. The series takes at each sign the one that lowers the energy most, as if the defect could turn. Each charge is oriented and turned by itself, so the difference of two charges' printed slopes needn't be a level's. The values hold only for the printed form and its copies under the host's symmetry. Any form on an unlike site or along an unlike bond (basal instead of along c, or the reverse) wasn't strained, though it can lie close in energy and have slopes of the other sign.", "notes": ["At the charge 0: Another spin lay close in the search, so the spin is uncertain.", "By the search it can also take the charge +1, at which it wasn't strained."], "host_crystal": {"space_group": "P6_3mc", "a_b_c_Å": {"HSE06": [3.073, 3.073, 10.056], "DD-r²SCAN": [3.069, 3.069, 10.048], "r²SCAN": [3.078, 3.078, 10.077]}, "volume_per_atom_Å3": {"HSE06": 10.28, "DD-r²SCAN": 10.25, "r²SCAN": 10.33}, "bulk_modulus_GPa": {"HSE06": 233, "DD-r²SCAN": 235, "r²SCAN": 227}, "elastic_constants_in_HSE06_GPa": {"C11": 528, "C12": 115, "C13": 58, "C33": 577, "C44": 171, "C66": 207}, "band_gap_eV": {"HSE06": 3.15, "DD-r²SCAN": 3.51, "r²SCAN": 2.61}, "gap_under_pressure_meV_per_GPa": {"HSE06": 2.4, "DD-r²SCAN": 3.0, "r²SCAN": 2.2, "G₀W₀": 4.4}, "dipole_to_add_per_unit_charge_for_the_conduction_band_in_HSE06_eV": [-2.6, -2.6, 6.7, 0.0, 0.0, 0.0]}, "states": [{"charge": 0, "net_spin_μB": 2, "structure_in_HSE06": {"point_group_within_0.04_Å": "1", "in_words": "One Mg has 4 C at 2.04 to 2.15 Å, and lies on a site of Si, which in the perfect crystal has 4 neighbours at a mean 1.88 Å. One Ti has 4 C at 1.92 to 2.03 Å, and lies on a site of Si, which in the perfect crystal has 4 neighbours at a mean 1.88 Å. The largest moments, in μB, are 0.41 on C, 0.41 on C, 0.17 on C and 0.12 on Mg.", "nearest_atoms_Å": ["Ti -0.77 1.33 -0.02", "Mg 0.77 -1.33 0.02", "C -0.94 -0.46 -0.69", "C -2.42 2.28 -0.63", "C 0.90 2.27 -0.64", "C -0.76 1.31 2.02", "C 0.80 -1.35 2.11", "C 2.54 -0.33 -0.66", "C 0.78 -3.36 -0.66"]}, "Bader_charges_and_volumes_in_HSE06": "Mg +1.62 e and 5.2 Å³; Ti +1.87 e and 8.3 Å³; the perfect host's C -2.87 e and 16.3 Å³; the perfect host's Si +2.87 e and 4.3 Å³", "elastic_dipole_eV": {"HSE06": [21.0, 17.3, 17.5, -1.3, 1.1, 0.7], "DD-r²SCAN": [20.6, 17.4, 18.5, -1.1, 1.0, 1.1], "r²SCAN": [21.0, 16.9, 16.4, -1.2, 1.0, 0.4]}, "relaxation_volume_Å3": {"HSE06": 12.8, "DD-r²SCAN": 12.8, "r²SCAN": 12.8}, "slopes_of_the_formation_energy": {"meV_per_%_of_biaxial_strain": {"(0 0 1)": {"HSE06": -348, "DD-r²SCAN": -346, "r²SCAN": -350}}, "meV_per_%_of_strain_under_uniaxial_stress": {"[1 0 0]": {"HSE06": -160, "DD-r²SCAN": -157, "r²SCAN": -164}, "[1 1 0]": {"HSE06": -134, "DD-r²SCAN": -140, "r²SCAN": -132}, "[0 1 0]": {"HSE06": -118, "DD-r²SCAN": -117, "r²SCAN": -124}}}}, {"charge": -1, "net_spin_μB": 1, "structure_in_HSE06": {"point_group_within_0.04_Å": "1", "in_words": "One Mg has 4 C at 2.06 to 2.18 Å, and lies on a site of Si, which in the perfect crystal has 4 neighbours at a mean 1.88 Å. One Ti has 4 C at 1.91 to 2.03 Å, and lies on a site of Si, which in the perfect crystal has 4 neighbours at a mean 1.88 Å. The largest moments, in μB, are 0.43 on C.", "nearest_atoms_Å": ["Mg 0.78 -1.31 0.03", "Ti -0.78 1.31 -0.03", "C -0.96 -0.47 -0.70", "C -2.43 2.27 -0.64", "C 0.88 2.26 -0.65", "C -0.78 1.30 2.01", "C 2.48 -0.37 -0.68", "C 0.76 -1.36 2.10", "C 0.76 -3.37 -0.68"]}, "Bader_charges_and_volumes_in_HSE06": "Mg +1.63 e and 5.0 Å³; Ti +1.86 e and 8.4 Å³", "elastic_dipole_eV": {"HSE06": [21.2, 13.5, 21.5, -0.8, -0.5, 1.1], "DD-r²SCAN": [21.6, 13.8, 21.7, -0.8, -0.5, 1.3], "r²SCAN": [20.1, 12.9, 21.5, -0.5, -0.8, -0.2]}, "relaxation_volume_Å3": {"HSE06": 12.9, "DD-r²SCAN": 13.0, "r²SCAN": 12.9}, "relaxation_volume_with_the_Fermi_level_at_the_conduction_band_Å3": {"HSE06": 12.5, "DD-r²SCAN": 12.5, "r²SCAN": 12.5}, "slopes_of_the_formation_energy": {"meV_per_%_of_biaxial_strain": {"(0 0 1)": {"HSE06": -305, "DD-r²SCAN": -315, "r²SCAN": -292}}, "meV_per_%_of_strain_under_uniaxial_stress": {"[1 0 0]": {"HSE06": -167, "DD-r²SCAN": -173, "r²SCAN": -160}, "[1 1 0]": {"HSE06": -109, "DD-r²SCAN": -116, "r²SCAN": -94}, "[0 1 0]": {"HSE06": -86, "DD-r²SCAN": -89, "r²SCAN": -97}}}}, {"charge": -2, "net_spin_μB": 0, "structure_in_HSE06": {"point_group_within_0.1_Å": "1", "in_words": "One Ti has 4 C at 1.89 to 2.04 Å, and lies on a site of Si, which in the perfect crystal has 4 neighbours at a mean 1.88 Å. One Mg has 4 C at 2.08 to 2.09 Å, and lies on a site of Si, which in the perfect crystal has 4 neighbours at a mean 1.88 Å.", "nearest_atoms_Å": ["Ti -0.76 -1.33 -0.02", "Mg 0.76 1.33 0.02", "C 0.85 -0.63 -0.70", "C -2.42 -0.38 -0.65", "C -0.77 -3.25 -0.63", "C -0.76 -1.34 2.02", "C -0.94 2.31 -0.67", "C 2.48 2.30 -0.66", "C 0.77 1.32 2.11"]}, "Bader_charges_and_volumes_in_HSE06": "Ti +1.86 e and 8.4 Å³; Mg +1.64 e and 4.9 Å³", "elastic_dipole_eV": {"HSE06": [18.5, 16.1, 23.2, -0.1, 0.6, -2.4], "DD-r²SCAN": [18.9, 16.4, 23.4, -0.1, 0.6, -2.4], "r²SCAN": [18.0, 15.5, 22.8, -0.1, 0.5, -2.3]}, "relaxation_volume_Å3": {"HSE06": 13.3, "DD-r²SCAN": 13.4, "r²SCAN": 13.3}, "relaxation_volume_with_the_Fermi_level_at_the_conduction_band_Å3": {"HSE06": 12.5, "DD-r²SCAN": 12.4, "r²SCAN": 12.5}, "slopes_of_the_formation_energy": {"meV_per_%_of_biaxial_strain": {"(0 0 1)": {"HSE06": -300, "DD-r²SCAN": -310, "r²SCAN": -295}}, "meV_per_%_of_strain_under_uniaxial_stress": {"[1 0 0]": {"HSE06": -133, "DD-r²SCAN": -138, "r²SCAN": -133}, "[1 1 0]": {"HSE06": -86, "DD-r²SCAN": -92, "r²SCAN": -86}, "[0 1 0]": {"HSE06": -136, "DD-r²SCAN": -141, "r²SCAN": -135}}}}], "levels": [{"transition": "(0/-1)", "above_the_valence_band_eV": {"HSE06": 0.65, "DD-r²SCAN": 0.8, "r²SCAN": 0.39}, "growth_of_its_distance_from_the_valence_band_meV_per_GPa": {"HSE06": 1, "DD-r²SCAN": 1, "r²SCAN": 1}, "growth_of_its_distance_from_the_conduction_band_meV_per_GPa": {"HSE06": 2, "DD-r²SCAN": 2, "r²SCAN": 2}}, {"transition": "(-1/-2)", "above_the_valence_band_eV": {"HSE06": 1.14, "DD-r²SCAN": 1.3, "r²SCAN": 0.87}, "growth_of_its_distance_from_the_valence_band_meV_per_GPa": {"HSE06": 2, "DD-r²SCAN": 2, "r²SCAN": 2}, "growth_of_its_distance_from_the_conduction_band_meV_per_GPa": {"HSE06": 0, "DD-r²SCAN": 1, "r²SCAN": 0}}], "agreement_of_the_methods": "Each of the defect's volumes and slopes has 3 methods. Of the 17 that aren't close to zero, they agree on every sign, and their range is a median 5% of the largest size.", "series_in_HSE06": {"hydrostatic_pressure": {"volume_change_%": [-1.5, 0.0, 1.5], "pressure_GPa": [3.6, 0.0, -3.38], "band_gap_eV": [3.154, 3.146, 3.137], "charge_0": {"change_in_formation_energy_meV": [280, 0, -277], "mean_distance_from_Mg_to_its_4_nearest_C_Å": [2.093, 2.107, 2.122], "mean_distance_from_Ti_to_its_4_nearest_C_Å": [1.981, 1.99, 1.999]}, "charge_-1": {"change_in_formation_energy_meV": [283, 0, -280], "mean_distance_from_Mg_to_its_4_nearest_C_Å": [2.082, 2.096, 2.109], "mean_distance_from_Ti_to_its_4_nearest_C_Å": [1.983, 1.992, 2.001]}, "charge_-2": {"change_in_formation_energy_meV": [292, 0, -288], "mean_distance_from_Ti_to_its_4_nearest_C_Å": [1.982, 1.991, 2.0], "mean_distance_from_Mg_to_its_4_nearest_C_Å": [2.073, 2.086, 2.099]}, "(0/-1)_above_the_valence_band_eV": [0.656, 0.653, 0.65], "(-1/-2)_above_the_valence_band_eV": [1.149, 1.14, 1.132]}, "biaxial_strain_on_(0 0 1)": {"strain_%": [-2.0, -1.0, 0.0, 1.0, 2.0], "stress_GPa": [-13.71, -6.58, 0.0, 6.06, 11.62], "volume_change_per_unit_strain": 1.8, "band_gap_eV": [2.986, 3.073, 3.146, 3.145, 3.042], "rise_of_the_valence_top_beyond_its_mean_slope_meV": [14, 3, 0, 62, 158], "charge_0": {"change_in_formation_energy_meV": [605, 324, 0, -377, -772], "mean_distance_from_Mg_to_its_4_nearest_C_Å": [2.072, 2.09, 2.107, 2.126, 2.143], "mean_distance_from_Ti_to_its_4_nearest_C_Å": [1.972, 1.981, 1.99, 1.999, 2.011]}, "charge_-1": {"change_in_formation_energy_meV": [548, 290, 0, -376, -802], "mean_distance_from_Mg_to_its_4_nearest_C_Å": [2.063, 2.079, 2.096, 2.113, 2.13], "mean_distance_from_Ti_to_its_4_nearest_C_Å": [1.971, 1.982, 1.992, 2.003, 2.014]}, "charge_-2": {"change_in_formation_energy_meV": [540, 285, 0, -430, -939], "mean_distance_from_Ti_to_its_4_nearest_C_Å": [1.97, 1.98, 1.991, 2.002, 2.013], "mean_distance_from_Mg_to_its_4_nearest_C_Å": [2.055, 2.07, 2.086, 2.102, 2.119]}, "(0/-1)_above_the_valence_band_eV": [0.596, 0.619, 0.653, 0.654, 0.622], "(-1/-2)_above_the_valence_band_eV": [1.132, 1.136, 1.14, 1.086, 1.004]}, "uniaxial_stress_along_[1 0 0]_unless_another_is_named": {"strain_%": [-1.0, 0.0, 1.0], "stress_GPa": [-5.12, 0.0, 4.87], "volume_change_per_unit_strain": 0.71, "band_gap_eV": [3.04, 3.146, 3.068], "rise_of_the_valence_top_beyond_its_mean_slope_meV": [55, 0, 50], "charge_0": {"direction": ["[0 1 0]", null, "[1 0 0]"], "change_in_formation_energy_meV": [105, 0, -188], "mean_distance_from_Mg_to_its_4_nearest_C_Å": [2.101, 2.107, 2.115], "mean_distance_from_Ti_to_its_4_nearest_C_Å": [1.989, 1.99, 1.994]}, "charge_-1": {"direction": ["[0 1 0]", null, "[1 0 0]"], "change_in_formation_energy_meV": [22, 0, -222], "mean_distance_from_Mg_to_its_4_nearest_C_Å": [2.089, 2.096, 2.102], "mean_distance_from_Ti_to_its_4_nearest_C_Å": [1.99, 1.992, 1.997]}, "charge_-2": {"direction": ["[1 1 0]", null, "[0 1 0]"], "change_in_formation_energy_meV": [-28, 0, -241], "mean_distance_from_Ti_to_its_4_nearest_C_Å": [1.988, 1.991, 1.996], "mean_distance_from_Mg_to_its_4_nearest_C_Å": [2.081, 2.086, 2.093]}, "(0/-1)_above_the_valence_band_eV": [0.569, 0.653, 0.618], "(-1/-2)_above_the_valence_band_eV": [1.091, 1.14, 1.121]}}, "run_times": ["HSE06 relaxation and search for lower states of the perfect supercell, in the DFT code (400 atoms): 36 s on one H200.", "HSE06 relaxation and search for lower states, in the DFT code, 3 runs (400 atoms): 43 to 62 s each on one H100.", "HSE06 relaxations and searches for lower states under strain of the perfect supercell, in the DFT code, 4 runs (400 atoms): 63 to 113 s each on one H200.", "HSE06 relaxations and searches for lower states under strain, in the DFT code, 3 runs (400 atoms): 250 to 287 s each on one H100.", "HSE06 relaxations and searches for lower states under strain of the perfect supercell, in the DFT code (400 atoms): 61 s on one H100.", "DD-r²SCAN relaxation and search for lower states of the perfect supercell, in the DFT code (400 atoms): 45 s on one H100.", "DD-r²SCAN relaxation and search for lower states, in the DFT code, 3 runs (400 atoms): 52 to 76 s each on one H100.", "r²SCAN relaxation and search for lower states of the perfect supercell, in the DFT code (400 atoms): 122 s on 16 vCPUs (AMD EPYC).", "r²SCAN relaxation and search for lower states, in the DFT code, 3 runs (400 atoms): 298 to 482 s each on 16 vCPUs (Intel Xeon 6975P-C)."]}